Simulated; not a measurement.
{"formula": "Sc6Ni7Zn16", "space_group": "Fm-3m", "property": "Bader charges", "method": {"name": "r²SCAN, with Bader's analysis of the density", "program": "our DFT code", "known_error": "In our tests on over 100 crystals, our DFT code's and VASP's mean charges of an element differed by 0.01 e in the median, and by about 0.3 e at most, in perchlorates, where our DFT code's match a calculation with all the electrons."}, "notes": ["Sites are numbered by element in the order of the structure's list, and are given only where an element's atoms differ by 0.05 e or more.", "A Bader charge is not an oxidation state: in a salt it's usually smaller, and in an alloy it also counts how the atoms share the space.", "Our own script averages the atoms' charges, and gives any maximum of the density on a bond between two like atoms of a non-metal or metalloid to those atoms.", "Electrons between the atoms, as in an electride, count as an atom's unless the density has a maximum there."], "values": {"mean_charges_e": {"Sc": 1.48, "Ni": -0.68, "Zn": -0.26}, "charges_of_unlike_sites_e": {"Ni1": -0.47, "Ni2": -0.71, "Zn1": -0.11, "Zn2": -0.4}, "mean_basin_volumes_Å3": {"Sc": 12.6, "Ni": 15.0, "Zn": 15.1}}, "structure": {"cell": {"a": 11.902}, "sites": [["Sc", "24e", 0.2919, 0, 0], ["Ni", "4a", 0, 0, 0], ["Ni", "24d", 0, 0.25, 0.25], ["Zn", "32f", 0.1196, 0.1196, 0.1196], ["Zn", "32f", 0.3324, 0.3324, 0.3324]], "relaxed_in": "r²SCAN", "starting_structure": "a guess, made by putting other elements into another crystal's structure, and relaxing or resizing it with learned potentials"}, "ground_state": {"method": "r²SCAN", "program": "our DFT code", "energy_above_hull_meV_per_atom": 5, "magnetic_order": "none"}, "run_times": {"this_property": ["Our DFT code, r²SCAN single point with Bader charges (29 atoms, 6×6×6 k-mesh): 36 s on 16 vCPUs (Intel Xeon)."]}}